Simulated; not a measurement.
{"film": "amorphous Ga–Zn oxide (Ga:Zn = 5:1)", "defect": "an oxygen vacancy", "series": "Oxygen vacancies in amorphous Ga–Zn oxide (Ga:Zn = 5:1), from site to site", "method": "Plane-wave PAW DFT in our DFT code, at the one k-point (¼, ¼, ¼) and at the film's own fixed lattice. r²SCAN found the structures, with the middle of a smooth cutoff at 330 eV in the searches and then at 540 eV. HSE06, DD-PBE0 and HISS are single points at those structures, at 510 eV. DD-PBE0 has 1/ε∞ = 0.309 of exact exchange, by the film's calculated ε∞, and HISS is a double range-separated hybrid. An even number of electrons was relaxed without spin, and then tested for a lower magnetic state in r²SCAN, but in the hybrids only at saddles with a narrow gap. \"HSE06, relaxed\" is no single point, but has each structure converged again in HSE06. At each charge DFT relaxed starting structures about the site, and for a full shell that stayed there a learned potential proposed more. The lowest form at the site was taken, which needn't be the lowest in the cell. Where hops were searched, it then settled, step by step, into any lower minimum that it reaches with its electrons kept, either over less than 0.2 eV or, if that minimum is no hop away, by a way no higher than its lowest hop. Values are for the settled form unless they say otherwise. A vacancy lies at that O site of the perfect film which is left over when all O are matched to those by the least movement, so it can move while trapped electrons stay on some of the same metals. An ionised one often settles at another site, and its main level then includes that move. Annealing, which wasn't done, would let an ionised one find lower sites and the glass close up further about it, and so raise its levels. A hop moves an O or H by over 1.5 Å to another site, or changes what an H is bonded to. It keeps any trapped electrons at every minimum and saddle on its way, and in r²SCAN has a barrier back of at least 0.15 eV. Its barrier is r²SCAN's highest saddle over the start, with no zero-point energy or correction for images. Where it has several, those within 0.1 eV of that one were tested too, and some lower ones, as where its prefactor is large. Its rate adds the waiting time over any of them that lengthens the wait by a quarter or more in some method. An untested one may still be the slowest. A rate is along that one way, and counts no time in any minimum but the start. A hop's end may fall further. A single hop may be undone, so these aren't the activation energies of diffusion. Climbing-image nudged elastic bands (NEBs) ran towards the likeliest neighbouring minima. A saddle was sought at each hump, and any that converged was relaxed down both sides, until saddles, or NEBs with no hump, joined the two ends, or a few rounds had run. The lowest hops found are given, with each sort of end in turn. Rates are from harmonic transition-state theory with quantum modes and no thermal expansion, times Skodje and Truhlar's tunnelling factor for a parabolic barrier. A prefactor is one saddle's rate divided by exp(−barrier/kT), so it includes the zero-point energy, which the barrier leaves out. Every method's rate has r²SCAN's prefactor, in which any other mode within 15 cm⁻¹ of zero counts as 15. The modes are the whole cell's, at the lower cutoff. Structures and charges are r²SCAN's. In, Ga and Zn count as bonded to O within 2.65, 2.35 and 2.5 Å, and to H within 2.45, 2.2 and 2.25. A bond to O is broken or made if it passes that by 0.15 Å on both sides. Coordinates are in Å from the O, the vacant site, the H or the middle of two H.", "film's_making": "The film is modelled by 8 cubic, periodic and stoichiometric cells of 174 atoms, with no surface and no hydrogen of their own. A learned potential cooled each from a melt, at 10 K/ps from 1,900 to 700 K, at no pressure. r²SCAN relaxed the cells to zero pressure, though a cube keeps a shear stress of about 1 GPa, and aged them: it put a vacancy (neutral, and +2) or a proton at each O, or a hydride beside each metal atom, relaxed, undid that and relaxed again, and kept any form that was over 0.04 eV lower with no O–O or metal–metal bond. A wider search can still find lower ones. A sputtered or ALD film isn't made so, and its structure may differ.", "known_errors": "At 34 sites r²SCAN's search was repeated with twice the effort and another seed. Of their 50 lowest barriers, 37 stayed within 0.05 eV. The rest moved by a median of 24%, and three several-fold, mostly as the defect began in another form. At the full cutoff and with opposite finite differences, 12 hops' r²SCAN prefactors moved by 0.08 of a decade (root mean square; 20%), but the harmonic approximation itself wasn't tested. Converged again in cells eight times as large, in r²SCAN at the lower cutoff, 61 barriers moved by 0.10 eV (root mean square; 12% of their mean), and most where the defect rearranges the film widely. Nine more had saddles whose filled level lay over r²SCAN's conduction edge or within 0.3 eV of it, and at least four of those ionised. Even with their electrons kept at the defect, the nine fell by 25% on average (17% in HSE06 at those structures), and two by over 75%. At the same structures, 31 r²SCAN barriers differed in VASP by 0.05 eV (root mean square; 6%). Against the RPA at the same structures, 36 barriers of defects with H were on average 12% lower in r²SCAN, and 7 to 8% in HSE06 and DD-PBE0, while HISS's scattered by 12%. For 24 of bare vacancies, the root mean square difference was 5% in HSE06 and DD-PBE0, 10% in r²SCAN and 14% in HISS. ", "lab_check": "We found no measured barrier or rate that is known to be this defect's, so these values are unchecked. Models of films' anneals and transistors' drift that were built on like calculations have missed their tests against measurements.", "cell": {"atoms": "Ga60 Zn12 O102", "side_Å": 12.83, "film's_density_g/cm³": 5.2}, "site": "cell 5, site 72 (Ga3), an O that was chosen at random, apart from its cell's others", "charges": [{"charge": "+2", "start": {"vacant_O_site_in_the_perfect_film": {"its_metals_(and_how_many_O_each_has)": "Ga at 1.84 Å (4 O), Ga at 1.88 Å (4 O), Ga at 1.90 Å (4 O)", "Bader_charge_e": -1.31, "electron's_potential_energy_over_the_mean_at_O_eV": -0.39}}, "search": "12 relaxations at neighbouring places, 23 NEBs and 26 saddles", "hops": [{"hop": "the vacancy moves", "saddles_on_the_way": 4, "at_the_highest": "a rearrangement on the way", "film's_change": {"furthest_move": "Ga by 1.94 Å", "move_over_0.5_Å": "4 Ga and 3 O", "bonds_broken": "3 Ga–O and 1 Zn–O", "bonds_made": "3 Ga–O"}, "saddle": {"its_unstable_mode_moves_most": "Ga", "moving_O's_metals": "Ga at 1.84 Å (4 O), Ga at 1.95 Å (5 O), Zn at 1.97 Å (5 O)", "atoms_within_3.5_Å_of_the_moving_O_xyz": "O 0.00 0.00 0.00; Ga 1.28 -0.74 -1.09; Ga 0.32 -0.04 1.92; Zn -1.84 -0.70 0.12; O -1.03 -1.32 2.03; O -0.91 1.49 2.12; O 2.26 0.18 1.68; O 2.52 0.63 -1.18; O 0.42 -0.80 -2.75; O -2.19 -0.26 -2.04; O 2.33 -2.08 -0.35; Ga 0.26 3.11 -0.58; O -3.24 0.67 0.29", "imaginary_wavenumber_cm⁻¹": 64}, "end": {"metals_about_the_emptied_site": "Ga2"}, "end_over_the_start_eV": {"r²SCAN": 0.3, "HSE06": 0.23, "DD-PBE0": 0.12, "HISS": -0.04, "HSE06, relaxed": 0.16}, "barrier_eV": {"r²SCAN": 0.67, "HSE06": 0.66, "DD-PBE0": 0.66, "HISS": 0.65, "HSE06, relaxed": 0.66}, "barrier's_range_across_methods": {"eV": 0.03, "percent_of_their_mean": 4}, "zero-point_change_eV": 0.01, "rates": {"100 °C": {"prefactor_THz": 4.5, "log10_of_the_rate_per_second": {"r²SCAN": 3.6, "HSE06": 3.7, "DD-PBE0": 3.8, "HISS": 3.9, "HSE06, relaxed": 3.7}, "range_in_decades": 0.4}, "250 °C": {"prefactor_THz": 5.2, "log10_of_the_rate_per_second": {"r²SCAN": 6.2, "HSE06": 6.3, "DD-PBE0": 6.4, "HISS": 6.5, "HSE06, relaxed": 6.3}, "range_in_decades": 0.3}, "400 °C": {"prefactor_THz": 5.6, "log10_of_the_rate_per_second": {"r²SCAN": 7.7, "HSE06": 7.8, "DD-PBE0": 7.8, "HISS": 7.9, "HSE06, relaxed": 7.8}, "range_in_decades": 0.2}}}, {"hop": "the vacancy moves", "saddles_on_the_way": 6, "at_the_highest": "a rearrangement on the way", "film's_change": {"furthest_move": "O by 2.07 Å", "move_over_0.5_Å": "6 O and 3 Ga", "bonds_broken": "7 Ga–O and 2 Zn–O", "bonds_made": "7 Ga–O and 1 Zn–O"}, "saddle": {"its_unstable_mode_moves_most": "Ga", "moving_O's_metals": "Ga at 1.87 Å (4 O), Ga at 1.98 Å (5 O)", "atoms_within_3.5_Å_of_the_moving_O_xyz": "O 0.00 0.00 0.00; Ga 0.82 -1.68 -0.14; Ga 0.41 1.52 1.20; Ga -2.12 0.97 -0.49; Ga -0.81 -0.81 -2.33; O -1.37 2.22 0.53; O -1.36 1.04 -2.19; O -0.55 -2.44 -1.42; O 1.71 -2.02 1.43; O 2.24 -1.77 -1.27; O -0.29 1.28 2.86; O 2.35 1.36 1.75; O 2.71 1.10 -1.71; O -3.40 -0.25 -0.53; O 0.68 -0.50 -3.38", "imaginary_wavenumber_cm⁻¹": 115}, "end": {"metals_about_the_emptied_site": "Ga3"}, "end_over_the_start_eV": {"r²SCAN": 0.52, "HSE06": 0.41, "DD-PBE0": 0.32, "HISS": 0.15, "HSE06, relaxed": 0.41}, "barrier_eV": {"r²SCAN": 1.05, "HSE06": 1.02, "DD-PBE0": 1.0, "HISS": 0.92, "HSE06, relaxed": 1.03}, "barrier's_range_across_methods": {"eV": 0.13, "percent_of_their_mean": 13}, "zero-point_change_eV": 0.02, "rates": {"100 °C": {"prefactor_THz": 0.75, "log10_of_the_rate_per_second": {"r²SCAN": -2.3, "HSE06": -1.9, "DD-PBE0": -1.6, "HISS": -0.6, "HSE06, relaxed": -2.0}, "range_in_decades": 1.7}, "250 °C": {"prefactor_THz": 0.91, "log10_of_the_rate_per_second": {"r²SCAN": 1.8, "HSE06": 2.1, "DD-PBE0": 2.3, "HISS": 3.1, "HSE06, relaxed": 2.1}, "range_in_decades": 1.2}, "400 °C": {"prefactor_THz": 0.98, "log10_of_the_rate_per_second": {"r²SCAN": 4.1, "HSE06": 4.3, "DD-PBE0": 4.5, "HISS": 5.1, "HSE06, relaxed": 4.3}, "range_in_decades": 0.9}}}, {"hop": "the vacancy moves", "saddles_on_the_way": 3, "film's_change": {"furthest_move": "O by 2.61 Å", "move_over_0.5_Å": "10 O, 3 Ga and 3 Zn", "bonds_broken": "7 Ga–O and 4 Zn–O", "bonds_made": "7 Ga–O and 2 Zn–O"}, "saddle": {"its_unstable_mode_moves_most": "O", "moving_O's_metals": "Ga at 1.80 Å (4 O), Ga at 1.83 Å (4 O)", "atoms_within_3.5_Å_of_the_moving_O_xyz": "O 0.00 0.00 0.00; Ga -0.02 -1.48 -1.03; Ga -1.42 0.68 0.92; O -0.42 1.78 2.01; O 1.44 -0.97 -2.14; O 2.33 0.44 1.52; Ga 2.12 -1.36 1.36; O -1.57 -1.36 -2.04; O -2.74 -0.50 0.98; Zn 0.38 2.36 -2.00; O 0.17 -3.12 -0.34; Ga -1.92 0.42 -2.66; O -0.11 0.62 -3.42", "imaginary_wavenumber_cm⁻¹": 147}, "end": {"metals_about_the_emptied_site": "Ga2Zn"}, "end_over_the_start_eV": {"r²SCAN": -0.83, "HSE06": -1.0, "DD-PBE0": -1.13, "HISS": -1.37, "HSE06, relaxed": -0.99}, "barrier_eV": {"r²SCAN": 1.47, "HSE06": 1.42, "DD-PBE0": 1.37, "HISS": 1.27, "HSE06, relaxed": 1.43}, "barrier's_range_across_methods": {"eV": 0.2, "percent_of_their_mean": 15}, "zero-point_change_eV": 0.06, "rates": {"100 °C": {"prefactor_THz": 0.97, "log10_of_the_rate_per_second": {"r²SCAN": -7.9, "HSE06": -7.3, "DD-PBE0": -6.5, "HISS": -5.1, "HSE06, relaxed": -7.3}, "range_in_decades": 2.8}, "250 °C": {"prefactor_THz": 1.5, "log10_of_the_rate_per_second": {"r²SCAN": -2.0, "HSE06": -1.6, "DD-PBE0": -1.0, "HISS": 0.0, "HSE06, relaxed": -1.6}, "range_in_decades": 2.0}, "400 °C": {"prefactor_THz": 1.8, "log10_of_the_rate_per_second": {"r²SCAN": 1.2, "HSE06": 1.6, "DD-PBE0": 2.0, "HISS": 2.8, "HSE06, relaxed": 1.6}, "range_in_decades": 1.5}}}]}, {"charge": "0", "start": {"vacant_O_site_in_the_perfect_film": {"its_metals_(and_how_many_O_each_has)": "Ga at 1.84 Å (4 O), Ga at 1.88 Å (4 O), Ga at 1.90 Å (4 O)", "Bader_charge_e": -1.31, "electron's_potential_energy_over_the_mean_at_O_eV": -0.39}, "trapped_electrons": {"of_the_highest_filled_level": "Ga with 3 O has 28% (and gains 0.75 e), Ga with 4 O has 17% (and gains 0.42 e)", "closest_of_those_metals": "Ga–Ga at 2.50 Å, against 2.99 in the perfect film"}}, "search": "13 relaxations at neighbouring places, 30 NEBs and 32 saddles", "ionising": "It can give electrons to the conduction band. In r²SCAN the lowest such way found has its top 1.56 eV over the start. That is only an upper bound, and has no rate, since the band lies well over its true edge at this k-point. That way is lower than any hop that was found at this charge, so in r²SCAN it would probably ionise first.", "hops": [{"hop": "the vacancy moves", "saddles_on_the_way": 2, "film's_change": {"furthest_move": "O by 2.33 Å", "move_over_0.5_Å": "2 O and 2 Ga", "bonds_broken": "2 Ga–O and 1 Zn–O", "bonds_made": "3 Ga–O"}, "saddle": {"its_unstable_mode_moves_most": "O", "moving_O's_metals": "Ga at 1.83 Å (4 O), Ga at 1.94 Å (4 O)", "atoms_within_3.5_Å_of_the_moving_O_xyz": "O 0.00 0.00 0.00; Ga -0.22 1.12 -1.43; Ga 1.52 0.70 0.98; Ga -0.48 -2.02 -1.44; Ga -1.18 2.46 0.70; O 2.81 0.27 -0.30; O -1.79 0.95 -2.34; O 1.26 1.47 -2.47; O -0.71 2.98 -1.09; O -2.85 1.74 0.63; O 2.36 -0.02 2.44", "imaginary_wavenumber_cm⁻¹": 336}, "end": {"trapped_electrons": {"of_the_highest_filled_level": "Ga with 3 O has 16% (and gains 0.63 e), Ga with 3 O has 16% (and gains 0.57 e)", "closest_of_those_metals": "Ga–Ga at 2.41 Å, against 3.05 in the perfect film"}, "metals_about_the_emptied_site": "Ga2"}, "end_over_the_start_eV": {"r²SCAN": -1.6, "HSE06": -1.63, "DD-PBE0": -1.66, "HISS": -1.76, "HSE06, relaxed": -1.64}, "barrier_eV": {"r²SCAN": 1.72, "HSE06": 1.93, "DD-PBE0": 2.1, "HISS": 2.32, "HSE06, relaxed": 1.95}, "barrier's_range_across_methods": {"eV": 0.6, "percent_of_their_mean": 30}, "zero-point_change_eV": -0.1, "rates": {"100 °C": {"prefactor_THz": 770.0, "log10_of_the_rate_per_second": {"r²SCAN": -8.4, "HSE06": -11.2, "DD-PBE0": -13.5, "HISS": -16.5, "HSE06, relaxed": -11.4}, "range_in_decades": 8.1}, "250 °C": {"prefactor_THz": 510.0, "log10_of_the_rate_per_second": {"r²SCAN": -1.9, "HSE06": -3.9, "DD-PBE0": -5.6, "HISS": -7.7, "HSE06, relaxed": -4.0}, "range_in_decades": 5.8}, "400 °C": {"prefactor_THz": 430.0, "log10_of_the_rate_per_second": {"r²SCAN": 1.7, "HSE06": 0.2, "DD-PBE0": -1.1, "HISS": -2.8, "HSE06, relaxed": 0.1}, "range_in_decades": 4.5}}, "notes": ["At the saddle, in HSE06, DD-PBE0 and HISS, two electrons are unpaired, though the structure was found without spin."]}]}], "note_on_the_runs": "A run of rough relaxations has up to four, with the time of all and the steps of the longest.", "run_times": ["rough r²SCAN relaxations of a search, in our DFT code, 7 runs (173 atoms): 69 to 1,160 s each on 4 vCPUs (AMD EPYC, Intel Xeon).", "rough r²SCAN bands, with their saddles and descents, in our DFT code, 51 runs (173 atoms): 235 to 10,022 s each on 4 vCPUs (AMD EPYC, Intel Xeon).", "r²SCAN saddle search and single point, in our DFT code, 5 runs (173 atoms): 350 to 1,549 s each on 8 vCPUs (AMD EPYC 9755).", "single points in HSE06, DD-PBE0, HISS, with the search for lower states, in our DFT code, 8 runs (173 atoms): 36 to 255 s each on one H100.", "HSE06 saddle search and single point, in our DFT code, 4 runs (173 atoms): 24 to 27 s each on one H100.", "r²SCAN relaxation and single point, in our DFT code, 4 runs (173 atoms): 230 to 356 s each on 8 vCPUs (AMD EPYC 9755).", "HSE06 relaxation and single point, in our DFT code, 4 runs (173 atoms): 20 to 25 s each on one H100.", "the whole cell's rough r²SCAN force constants, by finite differences, in our DFT code, 7 runs (173 atoms): 164 to 221 s each on one H100.", "rough r²SCAN bands, with their saddles and descents, in our DFT code, 2 runs (173 atoms): 522 to 727 s each on 8 vCPUs (AMD EPYC).", "single points in r²SCAN, HSE06, DD-PBE0, HISS, with the search for lower states, in our DFT code, 2 runs (173 atoms): 40 to 48 s each on one H100."]}